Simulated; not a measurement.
{"material": "amorphous Si₅₈Mg₄₂ oxide", "family": "silicate, aluminate and oxynitride glasses", "design": {"Al": 0, "Mg": 42, "Sr": 0, "La": 0, "Y": 0, "Sc": 0, "Ta": 0, "Ti": 0, "nitrogen": 0}, "nominal_atomic_percent": {"Si": 22.48, "Mg": 16.28, "O": 61.24}, "method": "One small cell of this glass, which a learned potential quenched from the melt. r²SCAN in the DFT code relaxed the atoms without spin, in a cell whose volume the potential had set, and HSE06 was run on the result. A gap lies between a cell's highest filled and lowest empty levels at Γ, so tail and defect states count. The formation energy is from the elements' crystals and O₂ and N₂ molecules, with no correction. The quench is many orders of magnitude faster than any real melt's, and the glass has no hydrogen or pores, so a deposited film may be denser or lighter. This composition may crystallise or unmix when it is really melted.", "check_against_measurements": "None of these values has been checked against measurements.", "atoms_in_the_cell": {"Mg": 13, "O": 49, "Si": 18}, "shows_crystalline_order": false, "formation_energy_ev_per_atom": -2.892, "r2scan_gap_ev": 4.329, "hse06_gap_ev": 5.419, "relaxation": {"converged": true, "steps": 5, "energy_change_ev": -0.111, "largest_force_left_ev_per_angstrom": 0.039}, "structure_from_the_learned_potential": {"cubic_cell_side_angstrom": 10.179, "positions_angstrom": {"Mg": [[0.915, 6.468, 5.308], [4.174, 6.269, 5.533], [1.387, 9.209, 8.25], [6.194, 9.952, 6.271], [6.796, 5.348, 9.961], [4.371, 5.926, 1.466], [4.599, 1.091, 1.977], [7.232, 2.559, 1.599], [2.652, 9.183, 1.583], [10.096, 3.634, 6.377], [4.283, 8.982, 8.412], [2.535, 4.171, 3.395], [9.219, 8.364, 6.748]], "O": [[5.7, 2.296, 3.052], [1.525, 5.866, 3.573], [7.301, 1.1, 4.983], [9.65, 5.178, 8.665], [6.099, 1.146, 0.653], [6.028, 2.471, 8.623], [0.607, 5.98, 1.162], [3.694, 4.365, 5.006], [7.152, 6.484, 8.502], [2.687, 1.026, 1.399], [4.583, 9.212, 5.044], [2.844, 9.616, 9.674], [7.3, 8.378, 6.618], [0.547, 7.454, 7.82], [4.344, 9.405, 2.503], [4.877, 7.444, 7.339], [4.474, 6.859, 3.613], [2.258, 2.345, 6.148], [8.978, 5.035, 5.619], [6.835, 3.644, 5.093], [5.001, 4.446, 9.993], [8.08, 3.777, 0.136], [2.938, 9.601, 7.13], [6.388, 5.981, 5.955], [8.187, 0.889, 9.318], [6.358, 6.5, 1.366], [2.011, 5.528, 9.208], [3.408, 2.19, 9.346], [9.803, 7.902, 4.922], [1.221, 5.118, 6.717], [8.705, 7.648, 2.427], [9.259, 10.032, 3.559], [2.825, 4.53, 1.462], [7.385, 5.682, 3.564], [0.859, 0.952, 9.479], [4.87, 2.001, 5.596], [2.857, 7.238, 1.465], [0.927, 8.328, 2.607], [9.871, 10.074, 7.518], [0.629, 3.559, 0.167], [5.863, 10.122, 8.296], [6.553, 8.304, 3.44], [10.047, 1.779, 5.168], [8.505, 2.297, 2.97], [1.912, 2.402, 3.566], [1.993, 0.002, 4.792], [2.564, 7.586, 5.48], [9.575, 2.675, 8.181], [4.112, 3.772, 7.487]], "Si": [[0.854, 5.875, 8.096], [7.217, 7.012, 2.647], [9.632, 1.051, 8.595], [1.592, 4.852, 0.469], [9.663, 8.489, 3.439], [7.489, 5.116, 5.072], [6.532, 1.053, 9.276], [9.448, 3.793, 9.474], [1.507, 6.788, 2.252], [4.622, 3.272, 8.95], [1.545, 1.58, 4.843], [6.465, 7.089, 7.217], [6.151, 2.306, 4.584], [3.721, 3.14, 6.053], [2.45, 1.042, 10.001], [4.937, 8.394, 3.586], [8.798, 1.278, 4.122], [2.967, 9.122, 5.61]]}}, "structure_relaxed_by_dft": {"cubic_cell_side_angstrom": 10.179, "positions_angstrom": {"Mg": [[0.945, 6.506, 5.285], [4.178, 6.276, 5.545], [1.425, 9.215, 8.236], [6.204, 9.89, 6.264], [6.783, 5.33, 9.971], [4.35, 6.003, 1.621], [4.658, 1.077, 1.928], [7.275, 2.539, 1.599], [2.644, 9.219, 1.629], [10.093, 3.661, 6.401], [4.303, 8.963, 8.421], [2.441, 4.184, 3.376], [9.218, 8.355, 6.77]], "O": [[5.715, 2.287, 3.028], [1.486, 5.898, 3.544], [7.258, 1.092, 4.993], [9.667, 5.186, 8.652], [6.143, 1.156, 0.61], [6.072, 2.424, 8.523], [0.603, 6.01, 1.128], [3.624, 4.377, 4.991], [7.102, 6.452, 8.508], [2.737, 1.036, 1.382], [4.599, 9.201, 5.051], [2.858, 9.574, 9.688], [7.305, 8.332, 6.629], [0.577, 7.468, 7.823], [4.381, 9.401, 2.488], [4.862, 7.445, 7.317], [4.457, 6.859, 3.606], [2.205, 2.364, 6.159], [8.927, 5.01, 5.679], [6.779, 3.637, 5.105], [5.053, 4.351, 9.969], [8.101, 3.773, 0.138], [2.985, 9.644, 7.134], [6.34, 5.977, 5.944], [8.224, 0.866, 9.294], [6.341, 6.482, 1.396], [2.031, 5.547, 9.198], [3.482, 2.111, 9.301], [9.78, 7.891, 4.931], [1.219, 5.154, 6.698], [8.689, 7.625, 2.426], [9.2, 10.029, 3.568], [2.837, 4.585, 1.474], [7.401, 5.672, 3.588], [0.902, 0.932, 9.473], [4.799, 2.002, 5.54], [2.833, 7.281, 1.48], [0.89, 8.361, 2.609], [9.911, 10.084, 7.505], [0.65, 3.593, 0.185], [5.901, 10.072, 8.295], [6.561, 8.28, 3.481], [10.009, 1.754, 5.209], [8.517, 2.337, 3.016], [1.803, 2.433, 3.583], [2.018, 0.031, 4.79], [2.567, 7.618, 5.481], [9.618, 2.681, 8.201], [4.115, 3.771, 7.464]], "Si": [[0.872, 5.89, 8.091], [7.208, 6.99, 2.675], [9.674, 1.057, 8.591], [1.615, 4.891, 0.467], [9.627, 8.483, 3.445], [7.456, 5.102, 5.099], [6.566, 1.034, 9.234], [9.471, 3.817, 9.486], [1.472, 6.829, 2.235], [4.675, 3.221, 8.897], [1.506, 1.586, 4.857], [6.444, 7.058, 7.219], [6.11, 2.304, 4.58], [3.675, 3.151, 6.037], [2.503, 1.013, 9.988], [4.949, 8.392, 3.592], [8.768, 1.291, 4.146], [2.986, 9.151, 5.616]]}}, "run_times": ["a learned potential's quench at 7 K/ps in LAMMPS, 4 melts to a run, 4 runs (400 atoms): 4,034 to 4,148 s each on 4 vCPUs (AMD EPYC).", "a learned potential's quench of 6 small cells in LAMMPS (80 atoms): 253 s on 4 vCPUs (AMD EPYC).", "r²SCAN relaxation, 6 runs (80 atoms): 16 to 46 s each on 16 vCPUs (AMD EPYC, Intel Xeon).", "r²SCAN single point, 6 runs (80 atoms): 5 to 14 s each on 16 vCPUs (AMD EPYC, Intel Xeon).", "HSE06 single point, 6 runs (80 atoms): 12 to 32 s each on 16 vCPUs (AMD EPYC, Intel Xeon)."]}